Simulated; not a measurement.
{"formula": "K5Cd3F12", "space_group": "P-62m", "property": "band gap", "method": {"name": "HSE06, without phonons or spin–orbit coupling", "program": "dft", "known_error": "In our tests HSE06 and r²SCAN disagreed on which magnets are half-metals, as on Co₂MnSi and Co₂FeSi, and we have no test of one spin's gap against measurement."}, "notes": ["HSE06 exaggerates a metal's splitting of the spins, and can make a half-metal of one that really has no such gap, or no moments.", "The calculation keeps the crystal's symmetry, so it could miss a gap that needs orbitals or charges to order, or atoms to pair.", "The remaining notes are on the crystal's structure and ground state.", "r²SCAN can give a metal moments that are too large, or that the real one lacks, and can choose the wrong order."], "caution": "The crystal's structure or ground state is in some doubt; see the notes after the results.", "values": {"band_gap_eV": 0.0, "gap_of_one_spin_eV": 6.8}, "structure": {"cell": {"a": 10.523, "c": 3.552}, "sites": [["K", "2c", "1/3", "2/3", 0], ["K", "3f", 0.2812, 0, 0], ["Cd", "3g", 0.658, 0, 0.5], ["F", "3f", 0.5282, 0, 0], ["F", "3f", 0.7919, 0, 0], ["F", "6k", 0.2114, 0.4451, 0.5]], "relaxed_in": "r²SCAN", "starting_structure": "a guess, made by putting other elements into another crystal's structure, and relaxing or resizing it with learned potentials"}, "ground_state": {"method": "r²SCAN", "program": "dft", "energy_above_hull_meV_per_atom": 12, "band_gap_eV": 0.0, "magnetic_order": "ferromagnetic", "kind_of_order_is_decided_in_this_method": false}, "notes_on_the_results": {"notes": ["It is a half-metal in HSE06: the majority spin has a gap of 6.80 eV, with the Fermi level about 0.7 eV above the gap's lower edge.", "In r²SCAN it is a half-metal too.", "The remaining notes are on the crystal's structure and ground state.", "The magnetic order is undecided, since a rougher run with opposed spins, which are slight within the atomic spheres, ended near or below parallel spins and wasn't followed up.", "The crystal's carriers and moments are those of holes in its anions' p bands. A functional without exact exchange spreads such holes too far, and so can a hybrid on the same symmetric structure. A real crystal would probably trap them, on single anions or in bonds between two, and not be a magnetic metal."]}, "run_times": {"this_property": ["HSE06 single point with band energies (20 atoms, 72 k-points, bands at 5 k-points, spin-polarised): 3.8 min on 16 vCPUs (Intel Xeon)."]}}